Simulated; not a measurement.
{"series": "Pairs of Ba on a site of Hf with a defect on a site of Hf in monoclinic HfO2, at the charge -4", "what_changes": "the partner", "about": "These values are gathered from the members' own records, and the series may have further members that aren't given here. A pair of members is compared in the methods that have both. The methods disagree on it if two put it in opposite orders, each by more than any stated margin, and it's otherwise too close to tell if one is within that margin. Signs are counted likewise. A percentage is null where the mean size is within the margin. Agreement between methods doesn't show that they're right.", "quantities": [{"quantity": "the relaxation volume with the Fermi level tied to the valence band's edge, in Å³", "methods_and_checks": ["Plane-wave PAW DFT, from supercells' stresses, with each method on its own lattice. Against measurements, and as a share of their mean size, HSE06 missed the volumes of 12 dopants in Si, Ge, GaAs and diamond by 20% on average, the pressure shifts of 16 levels in Si, Ge, GaAs and InP by 19%, and the traceless dipoles of 6 defects in Si and diamond by 26%, with every clear sign right. Most of those levels' shifts are largely the band's own. No other host was checked, and so no oxide or nitride."], "members": [{"member": "Ba on a site of Hf", "HSE06": 22.2, "DD-r²SCAN": 23.3, "r²SCAN": 23.8}, {"member": "Sr on a site of Hf", "note": "In the search this pair lay above its separated parts at every Fermi level, so it isn't bound, and would last only while they can't move.", "HSE06": 22.0, "DD-r²SCAN": 21.8, "r²SCAN": 22.4}], "agreement": {"margin": 0.7, "all methods": {"on_each_member's_sign": {"agree": 2, "disagree": 0}, "on_each_pair's_order": {"agree": 0, "disagree": 0, "too_close_to_tell": 1}}, "DD-r²SCAN against HSE06": {"on_each_member's_sign": {"agree": 2, "disagree": 0}, "on_each_pair's_order": {"agree": 0, "disagree": 0, "too_close_to_tell": 1}, "mean_difference": 0.45, "mean_absolute_difference_as_percent_of_the_mean_size": 2.9, "mean_absolute_difference_in_changes_between_members_as_percent_of_their_mean_size": null}, "r²SCAN against HSE06": {"on_each_member's_sign": {"agree": 2, "disagree": 0}, "on_each_pair's_order": {"agree": 0, "disagree": 0, "too_close_to_tell": 1}, "mean_difference": 1.0, "mean_absolute_difference_as_percent_of_the_mean_size": 4.5, "mean_absolute_difference_in_changes_between_members_as_percent_of_their_mean_size": null}}}]}